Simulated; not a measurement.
{"title": "Ordered monolayers of R–PO(OH)₂ (R = 1H,1H,2H,2H-perfluorodecyl) on bare Ta(110)", "method": "Plane-wave PAW DFT in VASP 6.6.1, at 0 K with no vibrations. rev-vdW-DF2 relaxed the structures, and r²SCAN+rVV10, optB88-vdW and BEEF-vdW are single points on those. The three vdW-DFs use VASP's recommended PAW datasets at 500 eV, and r²SCAN+rVV10 harder ones at 600 eV. The single points have real-space projectors, a dipole correction and on a metal a finer mesh of k-points than the relaxations. Smearing is Gaussian, of 0.15 eV on a metal and otherwise 0.03, and energies are extrapolated to none. At each density, rigid molecules with extended chains were packed from random starts, the learned potential PET-MAD-S with D3 relaxed and varied the best of those, and DFT relaxed the lowest few. The free molecule is the lowest of up to four conformers, with its chain extended. A second search on the potential began from the lowest arrangements of the heads and their protons that it had found with ethyl tails.", "known_errors": "This kind of calculation missed our marks against measured monolayers, each of which was compared at its measured density, or else at the one with the lowest energy per molecule. For 33 layers the change of work function was off by 0.5 to 0.6 eV (69 to 87%, by the functional), mostly too negative, which is about as poor as guessing one value. Only 8 of those were measured from a clean face, and there rev-vdW-DF2 was off by 0.4 eV (56%). The tilts of 22 were off by 23° (109%), mostly too large. The thicknesses of 13 were off by 18%, and the densities of 18 by 19%, both mostly too small. The energies are unchecked. A second, harder search of 55 random layers found a packing over 0.1 eV lower for 3 of them, by up to 0.3 eV (16%). It moved their changes of work function, which depend strongly on the packing, by about 0.14 eV (12%) on average, and by up to 1.6 eV. Finer k-points moved 16 layers' energies by at most 0.02 eV (0.3% on average). The layer is a perfect crystal with at most three molecules in its cell, on a flat face. So small a cell can space the heads unevenly, which overstates a layer's crowding. A real layer has disordered chains, domains and pinholes, and may rebuild the face, as thiolates do on Cu, Ag and Au by binding adatoms. The search started from the stated form of the head, with acidic protons free to move, so another form may be lower. No barrier to forming the layer, or to its falling apart, was calculated. The energies leave out the entropy that a gas loses on binding, and any solvent, so they don't by themselves say which density forms. ", "face": {"name": "bare Ta(110)", "made": "The slab was cut from the bulk crystal, with 4 atomic layers. The lowest 2 are held at the bulk's places. It keeps the lattice constants of r²SCAN+rVV10, and was relaxed again in each layer's own cell."}, "molecule": {"formula": "C₁₀H₆F₁₇O₃P", "smiles": "OP(=O)(O)CCC(F)(F)C(F)(F)C(F)(F)C(F)(F)C(F)(F)C(F)(F)C(F)(F)C(F)(F)F", "R": "1H,1H,2H,2H-perfluorodecyl"}, "equation": "R–PO(OH)₂ → RPO₃H* + ½ H₂", "notation": "* marks what is on the face, and a negative energy is downhill from the clean face and the gas. A tilt is from the face's normal, and the thickness runs from the clean face's highest atom to each molecule's highest, both other than H, and is averaged over the cell's molecules. The change of work function is that of the vacuum level over the face, against that under the slab.", "layers": [{"molecules_per_nm²": 3.72, "area_per_molecule_Å²": 26.8, "molecules_in_the_cell": 2, "k_points": "4×8", "energy_of_the_equation_per_molecule_eV": {"rev-vdW-DF2": -3.5, "r²SCAN+rVV10": -3.92, "optB88-vdW": -4.14, "BEEF-vdW": -3.35}, "energy_per_area_in_rev-vdW-DF2_eV_per_nm²": -13.0, "change_of_work_function_eV": {"rev-vdW-DF2": -1.66, "r²SCAN+rVV10": -1.86, "BEEF-vdW": -1.56}, "work_function_of_the_clean_slab_eV": {"rev-vdW-DF2": 5.06, "r²SCAN+rVV10": 5.01, "optB88-vdW": 4.99, "BEEF-vdW": 5.01}, "tilt_of_each_tail_degrees": [23, 20], "thickness_Å": 16.0, "gauche_bonds_within_the_cell's_tails": 1, "each_molecule's_bonds_to_the_face_Å": ["O–Ta 2.15, O–Ta 2.22, O–Ta 2.59", "O–Ta 2.12, O–Ta 2.13"], "packings_relaxed_with_the_potential": 240, "DFT's_other_packings_above_it_eV_per_molecule": [0.02, 0.03]}, {"molecules_per_nm²": 3.26, "area_per_molecule_Å²": 30.7, "molecules_in_the_cell": 1, "k_points": "8×8", "energy_of_the_equation_per_molecule_eV": {"rev-vdW-DF2": -3.52, "r²SCAN+rVV10": -4.05, "optB88-vdW": -4.11, "BEEF-vdW": -3.25}, "energy_per_area_in_rev-vdW-DF2_eV_per_nm²": -11.5, "change_of_work_function_eV": {"rev-vdW-DF2": -2.22, "r²SCAN+rVV10": -2.62, "BEEF-vdW": -2.15}, "work_function_of_the_clean_slab_eV": {"rev-vdW-DF2": 4.95, "r²SCAN+rVV10": 4.99, "optB88-vdW": 4.97, "BEEF-vdW": 4.99}, "tilt_of_each_tail_degrees": [35], "thickness_Å": 14.1, "gauche_bonds_within_the_cell's_tails": 0, "each_molecule's_bonds_to_the_face_Å": ["O–Ta 2.29, O–Ta 2.30, O–Ta 2.33, O–Ta 2.36"], "packings_relaxed_with_the_potential": 236, "DFT's_other_packings_above_it_eV_per_molecule": [0.06, 0.07, 0.18]}, {"molecules_per_nm²": 2.61, "area_per_molecule_Å²": 38.4, "molecules_in_the_cell": 1, "k_points": "6×8", "energy_of_the_equation_per_molecule_eV": {"rev-vdW-DF2": -3.64, "r²SCAN+rVV10": -4.07, "optB88-vdW": -4.18, "BEEF-vdW": -3.4}, "energy_per_area_in_rev-vdW-DF2_eV_per_nm²": -9.5, "change_of_work_function_eV": {"rev-vdW-DF2": -0.98, "r²SCAN+rVV10": -1.14, "BEEF-vdW": -0.93}, "work_function_of_the_clean_slab_eV": {"rev-vdW-DF2": 5.06, "r²SCAN+rVV10": 5.02, "optB88-vdW": 4.99, "BEEF-vdW": 5.01}, "tilt_of_each_tail_degrees": [50], "thickness_Å": 12.5, "gauche_bonds_within_the_cell's_tails": 0, "each_molecule's_bonds_to_the_face_Å": ["O–Ta 2.20, O–Ta 2.30, O–Ta 2.34, O–Ta 2.34"], "packings_relaxed_with_the_potential": 236, "DFT's_other_packings_above_it_eV_per_molecule": [0.08, 0.45, 0.49]}], "between_the_densities": {"molecules_per_nm²_with_the_lowest_energy_per_molecule": {"rev-vdW-DF2": 2.61, "r²SCAN+rVV10": 2.61, "optB88-vdW": 2.61, "BEEF-vdW": 2.61}, "one_density_is_within_0.05_eV_of_the_lowest_in_every_method": true, "energy_of_each_added_molecule_eV": {"from 2.61 to 3.26 per nm²": {"rev-vdW-DF2": -3.0, "r²SCAN+rVV10": -3.9, "optB88-vdW": -3.8, "BEEF-vdW": -2.6}, "from 3.26 to 3.72 per nm²": {"rev-vdW-DF2": -3.4, "r²SCAN+rVV10": -3.0, "optB88-vdW": -4.4, "BEEF-vdW": -4.1}}, "note": "An added molecule's energy is a small difference between two layers, which magnifies their errors several times."}, "structure_of_one_layer": {"molecules_per_nm²": 3.26, "cell_Å": [[5.705, 0.0, 0.0], [-1.902, 5.379, 0.0], [0.0, 0.0, 42.0]], "atoms_Å": ["Ta 0.95 1.34 1.00 held", "Ta 1.90 2.69 3.33 held", "Ta 2.85 4.03 5.63", "Ta -0.02 -0.15 7.97", "Ta 0.00 4.03 1.00 held", "Ta 2.85 0.00 3.33 held", "Ta 3.80 1.34 5.59", "Ta -1.02 2.52 7.93", "Ta 3.80 1.34 1.00 held", "Ta -0.95 2.69 3.33 held", "Ta -0.00 4.04 5.70", "Ta 2.93 0.18 7.95", "Ta 2.85 4.03 1.00 held", "Ta 0.00 0.00 3.33 held", "Ta 0.95 1.35 5.69", "Ta 1.92 2.84 7.97", "O 0.36 2.80 9.74", "P -0.09 4.03 10.56", "O -0.38 5.29 9.73", "O 1.05 4.48 11.59", "C -1.53 3.62 11.56", "C -1.32 2.45 12.52", "C -2.58 2.19 13.33", "F -3.56 1.57 12.58", "F -3.17 3.40 13.72", "C -2.32 1.42 14.66", "F -1.45 0.40 14.42", "F -1.71 2.31 15.50", "C -3.60 0.83 15.35", "F -4.09 -0.18 14.56", "F -4.53 1.82 15.42", "C -3.36 0.21 16.79", "F -2.77 -1.00 16.60", "F -2.52 1.00 17.51", "C -4.67 0.04 17.64", "F -5.22 1.27 17.84", "F -5.55 -0.72 16.91", "C -4.46 -0.60 19.06", "F -3.84 0.33 19.85", "F -3.65 -1.69 18.96", "C -5.78 -1.04 19.76", "F -6.68 -0.01 19.73", "F -6.30 -2.11 19.08", "C -5.63 -1.48 21.26", "F -4.70 -2.45 21.39", "F -5.28 -0.43 22.03", "F -6.82 -1.96 21.68", "H 1.39 3.78 12.19", "H -2.34 3.41 10.83", "H -1.79 4.55 12.10", "H -0.50 2.64 13.23", "H -1.10 1.52 11.96"]}, "run_times": ["rev-vdW-DF2 relaxation of a molecule in VASP, with the learned potential PET-MAD-S choosing the steps, 3 runs (37 atoms): 749 to 2,086 s each on 32 vCPUs (AMD EPYC).", "single points of a molecule in VASP, in rev-vdW-DF2, optB88-vdW, BEEF-vdW (37 atoms): 1,159 s on 32 vCPUs (AMD EPYC).", "single points of a molecule in VASP, in r²SCAN+rVV10 (37 atoms): 684 s on 32 vCPUs (AMD EPYC).", "rev-vdW-DF2 relaxation of a molecule in VASP, with the learned potential PET-MAD-S choosing the steps (2 atoms): 160 s on 8 vCPUs (AMD EPYC).", "single points of a molecule in VASP, in rev-vdW-DF2, optB88-vdW, BEEF-vdW (2 atoms): 206 s on 8 vCPUs (AMD EPYC).", "single points of a molecule in VASP, in r²SCAN+rVV10 (2 atoms): 183 s on 8 vCPUs (AMD EPYC).", "search over packings with the learned potential PET-MAD-S and D3, 6 runs (52 to 100 atoms): 313 to 879 s each on 32 vCPUs (AMD EPYC, Intel Xeon).", "rev-vdW-DF2 relaxation in VASP, with the learned potential PET-MAD-S choosing the steps, 12 runs (52 to 100 atoms): 1,412 to 6,390 s each on 32 vCPUs (AMD EPYC, Intel Xeon).", "rev-vdW-DF2 relaxation in VASP, with the learned potential PET-MAD-S choosing the steps, 7 runs (16 to 28 atoms): 781 to 2,830 s each on 16 vCPUs (AMD EPYC).", "single points in VASP, in rev-vdW-DF2, optB88-vdW, BEEF-vdW, 4 runs (52 to 100 atoms): 2,796 to 6,694 s each on 32 vCPUs (AMD EPYC).", "single points in VASP, in r²SCAN+rVV10, 6 runs (16 to 100 atoms): 2,613 to 9,981 s each on 32 vCPUs (AMD EPYC, Intel Xeon).", "single points in VASP, in rev-vdW-DF2, with spin, 3 runs (52 to 100 atoms): 876 to 2,590 s each on 32 vCPUs (AMD EPYC).", "single points in VASP, in rev-vdW-DF2, optB88-vdW, BEEF-vdW, 4 runs (16 to 28 atoms): 1,907 to 4,039 s each on 16 vCPUs (AMD EPYC, Intel Xeon).", "search over packings with the learned potential PET-MAD-S and D3, 12 runs (28 to 56 atoms): 126 to 645 s each on 16 vCPUs (AMD EPYC, Intel Xeon)."]}